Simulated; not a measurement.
{"material": "F-43m BN(110) on P-3m1 AgScSe₂(10-12)", "family": "junctions of semiconductors and insulators", "design": {"substrate": "AgScSe2", "film": "BN F-43m", "fit": 1}, "method": "One abrupt interface between two stoichiometric slabs in vacuum, at 0 K, with the film strained to the substrate. Indices are on the axes of each space group's standard setting. Each crystal was relaxed beforehand in r²SCAN+rVV10 in VASP. The learned potential PET-MAD ranked its faces and endings, and with D3 chose the arrangement, and but for magnetic metals and some other magnets set the film's thinning and inner displacements and each slab's far face, which DFT holds as they are. r²SCAN+rVV10 in our DFT code (PAW, 480 eV, dipole correction) relaxed up to 6 Å on each side of the interface, and the same atoms of each slab alone, for up to three pairs of endings. The values are those of the pair with the highest work of separation less the cost of its two cuts, which is the potential's less what the bare slabs gain in DFT. Band edges are those of the unstrained bulk crystals in HSE06, plus any spin–orbit shift from r²SCAN in VASP, lined up by the atoms' potentials in each slab's middle, and followed to the interface along any field there.", "check_against_measurements": {"summary": "The valence offsets were compared with published measurements on 103 pairs, whatever face was measured, and the conduction offsets on 40, many of them derived from measured gaps. They were 0.91 and 0.93 eV off (root mean square). Half of the valence offsets were within 0.38 eV, but 19 missed by over 1 eV, and the worst by 3.9 eV. Sorted afterwards, those with a face that is said to be made neutral by a partly filled plane, or with a warning of a field, did no better than predicting no change, and those with a gap of over 6 eV were about 1.2 eV off. The work and the dipole are unchecked. About a fifth of the library was added after this comparison: most of its magnets, ordered alloys and semimetals, every crystal of over 24 atoms, and those with Pr, Nd or a noble gas.", "properties": {"valence offset": {"bar": "missed, with a mean error in a change of 0.92 eV, against a bar of 0.35 and 1.76 for predicting no change", "least_change_taken_as_resolved": "0.95 eV"}, "conduction offset": {"bar": "missed, with a mean error in a change of 0.70 eV, against a bar of 0.35 and 1.42 for predicting no change", "least_change_taken_as_resolved": "0.95 eV"}}}, "known_limit": "Our DFT code often warns that a k-mesh, which is shifted off Γ, lacks the crystal's symmetry. For 107 bulk crystals with that warning, the HSE06 gaps were within 0.1 eV of VASP's. Its effect on the slabs is untested.", "warnings": ["Nothing tests how far the two crystals would react in time, or whether this interface could be grown. Other faces, endings or oxygen contents can give very different values."], "substrate": {"formula": "AgScSe2", "space_group": "P-3m1", "lattice_lengths_A": [3.885, 3.885, 6.591], "face": "(10-12)", "cells_in_the_ending": 1, "outer_planes_before_relaxing": "Se, AgSc at 0.3 Å, Se at 0.6 Å, Se at 2.4 Å", "on_the_relaxed_bare_face": "each element's outermost atom lies at a depth of 0.0 Å for Se, 0.4 Å for Sc and 0.6 Å for Ag", "hse06_gap_eV": 1.35, "r2scan_rvv10_gap_without_spin_orbit_coupling_eV": 0.91, "spin_orbit_coupling_included": true, "bare_ionisation_energy_eV": 5.38, "bare_electron_affinity_eV": 4.03}, "film": {"formula": "BN", "space_group": "F-43m", "lattice_lengths_A": [3.611, 3.611, 3.611], "face": "(110)", "cells_in_the_ending": 1, "outer_planes_before_relaxing": "BN, BN at 1.3 Å, BN at 2.6 Å", "on_the_relaxed_bare_face": "each element's outermost atom lies at a depth of 0.0 Å for N and 0.2 Å for B", "note": "The lattice lengths are the unstrained crystal's, and the bare levels the strained film's.", "hse06_gap_eV": 5.79, "r2scan_rvv10_gap_without_spin_orbit_coupling_eV": 4.96, "spin_orbit_coupling_included": false, "bare_ionisation_energy_eV": 7.97, "bare_electron_affinity_eV": 2.17}, "fit": "8 cells of BN(110) on 2 of AgScSe₂(10-12), with [1-1-4] along [1-210], in 73.2 Å² and 256 atoms; the film is strained by +2.5% and −3.2% in the plane and +0.3% along its normal", "values": {"valence_offset_eV": -2.74, "conduction_offset_eV": 1.7, "work_of_separation_J_per_m2": 0.48, "shortest_distance_across_A": 2.22, "interface_dipole_eV": -0.16, "alignment": "straddling (type I), with the lower conduction edge in AgScSe₂ and the higher valence edge in AgScSe₂"}, "standard_errors": {}, "definitions": {"valence_offset_eV": "The film's valence edge less the substrate's.", "conduction_offset_eV": "The film's conduction edge less the substrate's.", "work_of_separation_J_per_m2": "The energy to part the interface into two relaxed slabs, with the film still strained.", "shortest_distance_across_A": "The shortest distance between an atom of the substrate and one of the film.", "interface_dipole_eV": "How far joining raises the film's levels against the substrate's, from where a common vacuum level puts them."}, "search": ["the learned potential PET-MAD, with D3's dispersion, relaxed 32 placings, and has a work of separation of 0.60 J/m² for this one", "AgScSe₂ ends, before relaxing and in one cell of its face, in Se, AgSc at 0.3 Å, Se at 0.6 Å, Se at 2.4 Å", "BN ends, before relaxing and in one cell of its face, in BN, BN at 1.3 Å, BN at 2.6 Å"], "other_endings": [], "bonding": "shortest distance across 2.22 Å (B–Se, the film's atom first); contacts within 1.17 times their covalent radii and 0.7 Å of both atoms' shortest: B–Se 2.7 per nm² at 2.22 Å, N–Ag 2.7 per nm² at 2.32–2.48 Å, N–Sc 2.7 per nm² at 2.42–2.45 Å, B–Sc 2.7 per nm² at 2.80–2.92 Å", "structure": {"cell_A": [[-7.77, 0.0, 0.0], [-3.885, -9.419, 0.0], [0.0, 0.0, 50.4]], "symbols": "Se Ag Sc Se Se Ag Sc Se Se Ag Sc Se Se Ag Sc Se Se Ag Sc Se Se Ag Sc Se Se Ag Sc Se Se Ag Sc Se Se Ag Sc Se Se Ag Sc Se Se Ag Sc Se Se Ag Sc Se Se Ag Sc Se Se Ag Sc Se Se Ag Sc Se Se Ag Sc Se Se Ag Sc Se Se Ag Sc Se Se Ag Sc Se Se Ag Sc Se B N B N B N B N B N B N B N B N B N B N B N B N B N B N B N B N B N B N B N B N B N B N B N B N B N B N B N B N B N B N B N B N B N B N B N B N B N B N B N B N B N B N B N B N B N B N B N B N B N B N B N B N B N B N B N B N B N B N B N B N B N B N B N B N B N B N B N B N B N B N B N B N B N B N B N B N B N B N B N B N B N B N B N B N B N B N B N B N", "substrate_atoms": 80, "positions_from_the_learned_potential_A": [[-5.83, -5.64, 6.89], [-5.83, -2.47, 7.58], [-7.77, -7.43, 7.36], [-5.83, -9.31, 7.25], [-7.77, -3.26, 9.28], [-7.78, -0.4, 9.39], [-5.83, -5.13, 9.51], [-7.77, -7.0, 9.92], [-5.83, -0.82, 11.6], [-5.83, -7.41, 11.91], [-7.77, -2.7, 11.91], [-5.83, -4.57, 12.23], [-3.89, -7.84, 13.95], [-7.77, -5.0, 14.27], [-5.83, -0.29, 14.27], [-7.77, -2.17, 14.58], [-5.83, -5.43, 16.31], [-5.83, -2.6, 16.62], [-7.77, -7.31, 16.62], [-5.83, -9.19, 16.93], [-3.89, -3.03, 18.66], [-7.77, -0.2, 18.97], [-5.83, -4.9, 18.97], [-7.77, -6.78, 19.29], [-5.83, -0.62, 21.01], [-5.83, -7.21, 21.33], [-7.77, -2.5, 21.33], [-5.83, -4.38, 21.64], [-3.89, -7.64, 23.37], [-7.77, -4.81, 23.68], [-5.83, -0.1, 23.68], [-7.77, -1.96, 23.95], [-5.83, -5.26, 25.7], [-5.75, -2.41, 26.02], [-7.77, -7.15, 26.05], [-5.77, -8.98, 26.36], [-3.73, -2.75, 28.01], [-3.16, -0.2, 28.62], [-5.78, -4.49, 28.34], [-8.05, -6.62, 28.6], [-9.71, -5.64, 6.89], [-1.95, -2.47, 7.58], [-3.89, -7.43, 7.36], [-9.71, -9.31, 7.25], [-3.89, -3.26, 9.28], [-3.89, -0.4, 9.39], [-9.71, -5.13, 9.51], [-3.88, -7.0, 9.92], [-1.94, -0.82, 11.6], [-9.71, -7.41, 11.91], [-3.89, -2.7, 11.91], [-1.94, -4.57, 12.23], [-7.77, -7.84, 13.95], [-3.89, -5.0, 14.27], [-1.94, -0.29, 14.27], [-3.89, -2.17, 14.58], [-9.71, -5.43, 16.31], [-1.94, -2.6, 16.62], [-3.89, -7.31, 16.62], [-9.71, -9.19, 16.93], [-7.77, -3.03, 18.66], [-3.89, -0.2, 18.97], [-9.71, -4.9, 18.97], [-3.89, -6.78, 19.29], [-1.94, -0.62, 21.01], [-9.71, -7.21, 21.33], [-3.89, -2.5, 21.33], [-1.94, -4.38, 21.64], [-7.77, -7.64, 23.37], [-3.89, -4.81, 23.68], [-1.94, -0.1, 23.68], [-3.88, -1.96, 23.97], [-9.68, -5.26, 25.69], [-1.91, -2.45, 25.98], [-3.84, -7.08, 26.03], [-9.7, -8.99, 26.35], [-7.66, -2.78, 27.93], [-7.56, -0.13, 28.39], [-9.65, -4.6, 28.39], [-4.01, -6.3, 28.58], [-1.34, -1.41, 43.28], [-1.21, -2.82, 43.51], [-8.07, -3.11, 42.27], [-6.76, -2.23, 42.25], [-5.89, -2.52, 40.93], [-8.92, -2.82, 40.95], [-8.08, -3.11, 39.68], [-6.74, -2.23, 39.68], [-1.52, -1.34, 38.4], [-8.92, -2.82, 38.4], [-8.08, -3.11, 37.12], [-6.74, -2.23, 37.12], [-5.89, -2.52, 35.84], [-8.92, -2.82, 35.83], [-8.08, -3.11, 34.55], [-6.74, -2.23, 34.55], [-5.89, -2.52, 33.31], [-1.16, -2.82, 33.28], [-8.09, -3.11, 31.99], [-6.78, -2.23, 31.98], [-5.74, -2.56, 30.96], [-1.25, -2.82, 30.74], [-2.31, -3.76, 43.28], [-2.18, -5.18, 43.51], [-9.04, -5.46, 42.27], [-7.73, -4.58, 42.25], [-6.86, -4.87, 40.93], [-9.9, -5.18, 40.95], [-9.05, -5.46, 39.68], [-7.71, -4.59, 39.68], [-2.49, -3.7, 38.4], [-9.9, -5.17, 38.4], [-9.05, -5.46, 37.12], [-7.71, -4.59, 37.12], [-6.86, -4.87, 35.84], [-9.9, -5.17, 35.83], [-9.05, -5.46, 34.55], [-7.71, -4.59, 34.55], [-6.86, -4.88, 33.31], [-9.9, -5.18, 33.26], [-9.06, -5.47, 31.95], [-7.75, -4.58, 31.98], [-6.7, -4.94, 31.0], [-2.2, -5.14, 30.68], [-5.71, -2.59, 43.28], [-5.58, -4.0, 43.51], [-4.67, -4.29, 42.27], [-3.36, -3.41, 42.25], [-2.49, -3.7, 40.93], [-5.52, -4.0, 40.95], [-4.68, -4.28, 39.68], [-3.34, -3.41, 39.68], [-5.89, -2.52, 38.4], [-5.53, -4.0, 38.4], [-4.68, -4.28, 37.12], [-3.34, -3.41, 37.12], [-2.49, -3.7, 35.84], [-5.53, -4.0, 35.83], [-4.68, -4.28, 34.55], [-3.34, -3.41, 34.55], [-2.49, -3.7, 33.31], [-5.53, -4.0, 33.27], [-4.67, -4.3, 31.98], [-3.39, -3.4, 31.98], [-2.36, -3.74, 30.97], [-5.62, -3.98, 30.67], [-3.28, -6.12, 43.28], [-3.16, -7.53, 43.51], [-10.02, -7.82, 42.27], [-8.7, -6.94, 42.25], [-7.83, -7.23, 40.93], [-10.87, -7.53, 40.95], [-10.02, -7.82, 39.68], [-8.68, -6.94, 39.68], [-3.46, -6.05, 38.4], [-10.87, -7.53, 38.4], [-10.02, -7.82, 37.12], [-8.68, -6.94, 37.12], [-7.83, -7.23, 35.84], [-10.87, -7.53, 35.83], [-10.02, -7.82, 34.55], [-8.68, -6.94, 34.55], [-7.83, -7.22, 33.27], [-10.86, -7.53, 33.29], [-10.01, -7.81, 31.99], [-8.69, -6.93, 31.95], [-7.7, -7.23, 30.73], [-10.89, -7.59, 30.8], [-6.68, -4.94, 43.28], [-6.56, -6.36, 43.51], [-5.64, -6.64, 42.27], [-4.33, -5.76, 42.25], [-3.46, -6.05, 40.93], [-6.5, -6.35, 40.95], [-5.65, -6.64, 39.68], [-4.31, -5.76, 39.68], [-6.86, -4.87, 38.4], [-6.5, -6.35, 38.4], [-5.65, -6.64, 37.12], [-4.31, -5.76, 37.12], [-3.46, -6.05, 35.84], [-6.5, -6.35, 35.83], [-5.65, -6.64, 34.55], [-4.31, -5.76, 34.55], [-3.46, -6.05, 33.28], [-6.49, -6.35, 33.29], [-5.63, -6.63, 31.99], [-4.32, -5.76, 31.95], [-3.36, -6.14, 30.75], [-6.51, -6.33, 30.8], [-4.25, -8.47, 43.28], [-0.24, -0.47, 43.51], [-7.1, -0.76, 42.27], [-9.67, -9.29, 42.25], [-4.92, -0.16, 40.93], [-7.95, -0.47, 40.95], [-7.1, -0.75, 39.68], [-9.65, -9.3, 39.68], [-4.43, -8.41, 38.4], [-7.95, -0.46, 38.4], [-7.1, -0.75, 37.12], [-9.65, -9.3, 37.12], [-4.92, -0.16, 35.84], [-7.95, -0.46, 35.83], [-7.1, -0.75, 34.55], [-9.65, -9.3, 34.55], [-4.91, -0.16, 33.31], [-7.96, -0.46, 33.28], [-7.1, -0.75, 31.99], [-9.67, -9.29, 32.0], [-4.76, -0.22, 30.97], [-0.27, -0.47, 30.71], [-7.65, -7.3, 43.28], [-7.53, -8.71, 43.51], [-6.62, -9.0, 42.27], [-5.3, -8.12, 42.25], [-4.43, -8.41, 40.93], [-7.47, -8.71, 40.95], [-6.62, -8.99, 39.68], [-5.28, -8.12, 39.68], [-7.83, -7.23, 38.4], [-7.47, -8.71, 38.4], [-6.62, -8.99, 37.12], [-5.28, -8.12, 37.12], [-4.43, -8.41, 35.84], [-7.47, -8.71, 35.83], [-6.62, -8.99, 34.55], [-5.28, -8.12, 34.55], [-4.43, -8.4, 33.31], [-7.47, -8.7, 33.27], [-6.63, -8.99, 31.97], [-5.31, -8.11, 31.99], [-4.25, -8.46, 30.99], [-7.52, -8.72, 30.71], [-4.74, -0.23, 43.28], [-4.61, -1.65, 43.51], [-3.7, -1.93, 42.27], [-2.39, -1.05, 42.25], [-1.52, -1.34, 40.93], [-4.55, -1.64, 40.95], [-3.71, -1.93, 39.68], [-2.37, -1.05, 39.68], [-4.92, -0.16, 38.4], [-4.55, -1.64, 38.4], [-3.71, -1.93, 37.12], [-2.37, -1.05, 37.12], [-1.52, -1.34, 35.84], [-4.55, -1.64, 35.83], [-3.71, -1.93, 34.55], [-2.37, -1.05, 34.55], [-1.52, -1.34, 33.31], [-4.56, -1.64, 33.29], [-3.72, -1.93, 31.99], [-2.4, -1.05, 31.98], [-1.38, -1.41, 30.96], [-4.65, -1.63, 30.76]], "relaxed_positions_A": [[-5.83, -5.64, 6.89], [-5.83, -2.47, 7.58], [-7.77, -7.43, 7.36], [-5.83, -9.31, 7.25], [-7.77, -3.26, 9.28], [-7.78, -0.4, 9.39], [-5.83, -5.13, 9.51], [-7.77, -7.0, 9.92], [-5.83, -0.82, 11.6], [-5.83, -7.41, 11.91], [-7.77, -2.7, 11.91], [-5.83, -4.57, 12.23], [-3.89, -7.84, 13.95], [-7.77, -5.0, 14.27], [-5.83, -0.29, 14.27], [-7.77, -2.17, 14.58], [-5.83, -5.43, 16.31], [-5.83, -2.6, 16.62], [-7.77, -7.31, 16.62], [-5.83, -9.19, 16.93], [-3.89, -3.03, 18.66], [-7.77, -0.2, 18.97], [-5.83, -4.9, 18.97], [-7.77, -6.78, 19.29], [-5.83, -0.62, 21.01], [-5.83, -7.21, 21.33], [-7.77, -2.5, 21.33], [-5.83, -4.38, 21.64], [-3.89, -7.64, 23.37], [-7.77, -4.81, 23.68], [-5.83, -0.1, 23.68], [-7.77, -1.96, 23.97], [-5.82, -5.25, 25.7], [-5.75, -2.37, 25.99], [-7.78, -7.14, 26.03], [-5.79, -8.96, 26.36], [-3.71, -2.71, 28.06], [-2.99, -0.18, 28.67], [-5.75, -4.41, 28.29], [-8.05, -6.6, 28.63], [-9.71, -5.64, 6.89], [-1.95, -2.47, 7.58], [-3.89, -7.43, 7.36], [-9.71, -9.31, 7.25], [-3.89, -3.26, 9.28], [-3.89, -0.4, 9.39], [-9.71, -5.13, 9.51], [-3.88, -7.0, 9.92], [-1.94, -0.82, 11.6], [-9.71, -7.41, 11.91], [-3.89, -2.7, 11.91], [-1.94, -4.57, 12.23], [-7.77, -7.84, 13.95], [-3.89, -5.0, 14.27], [-1.94, -0.29, 14.27], [-3.89, -2.17, 14.58], [-9.71, -5.43, 16.31], [-1.94, -2.6, 16.62], [-3.89, -7.31, 16.62], [-9.71, -9.19, 16.93], [-7.77, -3.03, 18.66], [-3.89, -0.2, 18.97], [-9.71, -4.9, 18.97], [-3.89, -6.78, 19.29], [-1.94, -0.62, 21.01], [-9.71, -7.21, 21.33], [-3.89, -2.5, 21.33], [-1.94, -4.38, 21.64], [-7.77, -7.64, 23.37], [-3.89, -4.81, 23.68], [-1.94, -0.1, 23.68], [-3.88, -1.96, 23.98], [-9.69, -5.26, 25.69], [-1.94, -2.46, 25.95], [-3.85, -7.09, 26.0], [-9.71, -8.98, 26.37], [-7.68, -2.76, 27.91], [-7.69, -0.1, 28.32], [-9.65, -4.6, 28.35], [-4.06, -6.29, 28.62], [-1.36, -1.41, 43.31], [-1.24, -2.82, 43.53], [-8.09, -3.11, 42.3], [-6.78, -2.23, 42.28], [-5.91, -2.52, 40.96], [-8.95, -2.82, 40.97], [-8.1, -3.1, 39.7], [-6.76, -2.23, 39.7], [-1.54, -1.34, 38.42], [-8.95, -2.82, 38.42], [-8.1, -3.1, 37.14], [-6.76, -2.23, 37.14], [-5.91, -2.52, 35.86], [-8.95, -2.82, 35.86], [-8.1, -3.1, 34.58], [-6.76, -2.23, 34.58], [-5.91, -2.52, 33.32], [-1.18, -2.82, 33.31], [-8.1, -3.11, 31.99], [-6.79, -2.23, 32.01], [-5.77, -2.56, 30.96], [-1.26, -2.82, 30.78], [-2.33, -3.76, 43.31], [-2.21, -5.17, 43.53], [-9.07, -5.46, 42.3], [-7.75, -4.58, 42.28], [-6.88, -4.87, 40.96], [-9.92, -5.17, 40.97], [-9.07, -5.46, 39.7], [-7.73, -4.58, 39.7], [-2.51, -3.69, 38.42], [-9.92, -5.17, 38.42], [-9.07, -5.46, 37.14], [-7.73, -4.58, 37.14], [-6.88, -4.87, 35.86], [-9.92, -5.17, 35.86], [-9.07, -5.46, 34.58], [-7.73, -4.58, 34.58], [-6.88, -4.88, 33.33], [-9.91, -5.17, 33.29], [-9.07, -5.47, 31.96], [-7.76, -4.58, 32.01], [-6.72, -4.95, 31.0], [-2.21, -5.14, 30.69], [-5.73, -2.58, 43.31], [-5.61, -4.0, 43.53], [-4.7, -4.28, 42.3], [-3.38, -3.4, 42.28], [-2.51, -3.69, 40.96], [-5.55, -4.0, 40.97], [-4.7, -4.28, 39.7], [-3.36, -3.41, 39.7], [-5.91, -2.52, 38.42], [-5.55, -3.99, 38.42], [-4.7, -4.28, 37.14], [-3.36, -3.41, 37.14], [-2.51, -3.69, 35.86], [-5.55, -3.99, 35.86], [-4.7, -4.28, 34.58], [-3.36, -3.41, 34.58], [-2.51, -3.7, 33.32], [-5.55, -4.0, 33.3], [-4.69, -4.31, 31.98], [-3.4, -3.4, 32.01], [-2.38, -3.73, 30.97], [-5.63, -3.99, 30.7], [-3.3, -6.12, 43.31], [-3.18, -7.53, 43.53], [-10.04, -7.82, 42.3], [-8.72, -6.94, 42.28], [-7.85, -7.23, 40.96], [-10.89, -7.53, 40.97], [-10.04, -7.81, 39.7], [-8.7, -6.94, 39.7], [-3.48, -6.05, 38.42], [-10.89, -7.53, 38.42], [-10.04, -7.81, 37.14], [-8.7, -6.94, 37.14], [-7.86, -7.23, 35.86], [-10.89, -7.53, 35.86], [-10.04, -7.81, 34.58], [-8.7, -6.94, 34.58], [-7.85, -7.22, 33.28], [-10.88, -7.52, 33.32], [-10.02, -7.82, 32.0], [-8.71, -6.93, 31.97], [-7.72, -7.23, 30.72], [-10.9, -7.59, 30.82], [-6.7, -4.94, 43.31], [-6.58, -6.35, 43.53], [-5.67, -6.64, 42.3], [-4.35, -5.76, 42.28], [-3.48, -6.05, 40.96], [-6.52, -6.35, 40.97], [-5.67, -6.64, 39.7], [-4.33, -5.76, 39.7], [-6.88, -4.87, 38.42], [-6.52, -6.35, 38.42], [-5.67, -6.64, 37.14], [-4.33, -5.76, 37.14], [-3.48, -6.05, 35.86], [-6.52, -6.35, 35.86], [-5.67, -6.64, 34.58], [-4.33, -5.76, 34.58], [-3.48, -6.05, 33.29], [-6.51, -6.35, 33.32], [-5.64, -6.64, 32.0], [-4.33, -5.76, 31.98], [-3.38, -6.14, 30.73], [-6.51, -6.34, 30.82], [-4.28, -8.47, 43.31], [-0.26, -0.47, 43.53], [-7.12, -0.75, 42.3], [-9.69, -9.29, 42.28], [-4.94, -0.16, 40.96], [-7.98, -0.46, 40.97], [-7.13, -0.75, 39.7], [-9.68, -9.29, 39.7], [-4.46, -8.4, 38.42], [-7.98, -0.46, 38.42], [-7.13, -0.75, 37.14], [-9.68, -9.29, 37.14], [-4.94, -0.16, 35.86], [-7.98, -0.46, 35.86], [-7.13, -0.75, 34.58], [-9.68, -9.29, 34.58], [-4.93, -0.16, 33.33], [-7.97, -0.46, 33.31], [-7.11, -0.75, 32.0], [-9.68, -9.29, 32.03], [-4.78, -0.22, 30.99], [-0.27, -0.47, 30.75], [-7.67, -7.29, 43.31], [-7.55, -8.71, 43.53], [-6.64, -8.99, 42.3], [-5.32, -8.11, 42.28], [-4.45, -8.4, 40.96], [-7.49, -8.7, 40.97], [-6.64, -8.99, 39.7], [-5.3, -8.12, 39.7], [-7.86, -7.23, 38.42], [-7.49, -8.7, 38.42], [-6.64, -8.99, 37.14], [-5.3, -8.12, 37.14], [-4.46, -8.4, 35.86], [-7.49, -8.7, 35.86], [-6.64, -8.99, 34.58], [-5.3, -8.12, 34.58], [-4.44, -8.4, 33.33], [-7.49, -8.7, 33.3], [-6.64, -8.99, 31.99], [-5.31, -8.12, 32.01], [-4.26, -8.47, 31.0], [-7.53, -8.74, 30.73], [-4.76, -0.23, 43.31], [-4.63, -1.64, 43.53], [-3.72, -1.93, 42.3], [-2.41, -1.05, 42.28], [-1.54, -1.34, 40.96], [-4.58, -1.64, 40.97], [-3.73, -1.93, 39.7], [-2.39, -1.05, 39.7], [-4.94, -0.16, 38.42], [-4.58, -1.64, 38.42], [-3.73, -1.93, 37.14], [-2.39, -1.05, 37.14], [-1.54, -1.34, 35.86], [-4.58, -1.64, 35.86], [-3.73, -1.93, 34.58], [-2.39, -1.05, 34.58], [-1.54, -1.34, 33.32], [-4.57, -1.64, 33.32], [-3.73, -1.93, 32.0], [-2.41, -1.05, 32.01], [-1.39, -1.4, 30.97], [-4.66, -1.64, 30.79]], "largest_force_eV_per_A": 0.065}, "run_times": ["structure search with the learned potential PET-MAD and D3 (256 atoms): 1,155 s on 16 vCPUs (AMD EPYC).", "r²SCAN+rVV10 potentials and edges of a bulk crystal in our DFT code, 2 runs (2 to 4 atoms): 3 to 5 s each on 16 vCPUs (AMD EPYC).", "HSE06 band edges of a bulk crystal in our DFT code, 2 runs (2 to 4 atoms): 6 to 14 s each on 16 vCPUs (AMD EPYC).", "r²SCAN+rVV10 relaxation of a slab in our DFT code, 5 runs (80 to 256 atoms): 95 to 3,174 s each on 16 vCPUs (Intel Xeon).", "r²SCAN+rVV10 single point of a slab in our DFT code, 3 runs (80 to 256 atoms): 62 to 327 s each on 16 vCPUs (Intel Xeon)."]}